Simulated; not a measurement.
{"formula": "BiCm3O7", "space_group": "Cmcm", "property": "Bader charges", "method": {"name": "r²SCAN, with Bader's analysis of the density", "program": "our DFT code", "known_error": "In our tests on over 100 crystals, our DFT code's and VASP's mean charges of an element differed by 0.01 e in the median, and by about 0.3 e at most, in perchlorates, where our DFT code's match a calculation with all the electrons."}, "notes": ["Sites are numbered by element in the order of the structure's list, and are given only where an element's atoms differ by 0.05 e or more.", "A Bader charge is not an oxidation state: in a salt it's usually smaller, and in an alloy it also counts how the atoms share the space.", "Our own script averages the atoms' charges, and gives any maximum of the density on a bond between two like atoms of a non-metal or metalloid to those atoms.", "The values leave out spin–orbit coupling.", "The remaining notes are on the crystal's structure and ground state.", "Nearly all the compounds of Cm from which the hull is built are copies of like elements' compounds, so a missing competing phase is likelier than usual.", "The ground state's band edges weren't searched for again with spin–orbit coupling, so its gap with that may be too wide. The ground state's two gaps alone don't show whether spin–orbit coupling has inverted the bands.", "With spin–orbit coupling a gap in r²SCAN is usually too narrow, unless the bands are inverted, so it needn't be nearer the real one than the gap without.", "r²SCAN can choose the wrong magnetic order, or give one to a crystal that really has none."], "values": {"mean_charges_e": {"Bi": 2.57, "Cm": 2.15, "O": -1.29}, "charges_of_unlike_sites_e": {"O1": -1.24, "O2": -1.35, "O3": -1.38, "O4": -1.26}, "mean_basin_volumes_Å3": {"Bi": 13.1, "Cm": 17.4, "O": 14.2}}, "structure": {"cell": {"a": 7.702, "b": 10.934, "c": 7.807}, "sites": [["Bi", "4a", 0, 0, 0], ["Cm", "4b", 0, 0.5, 0], ["Cm", "8g", 0.234, 0.2346, 0.25], ["O", "4c", 0, 0.0781, 0.25], ["O", "4c", 0, 0.3644, 0.25], ["O", "4c", 0, 0.6305, 0.25], ["O", "16h", 0.2039, 0.125, 0.5305]], "relaxed_in": "r²SCAN", "starting_structure": "a guess, made by putting other elements into another crystal's structure, with its cell estimated from like compounds, by learned potentials and a fit to DFT's volumes"}, "ground_state": {"method": "r²SCAN", "program": "our DFT code", "energy_above_hull_meV_per_atom": 5, "magnetic_order": "antiferromagnetic"}, "notes_on_the_results": {"notes": ["The remaining notes are on the crystal's structure and ground state.", "At its size, the gap in r²SCAN is typically 20 to 40% too narrow, by our tests, and can be under half the real one."]}, "run_times": {"this_property": ["Our DFT code, r²SCAN single point with Bader charges (44 atoms, 64 k-points, spin-polarised): 2.5 min on 16 vCPUs (Intel Xeon)."]}}